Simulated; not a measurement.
{"formula": "Mg2Pt2In", "space_group": "C2/c", "property": "orbital make-up of the electronic states", "method": {"name": "r²SCAN, with Löwdin's projections of the states", "program": "our DFT code", "known_error": "In our tests on 61 crystals, our DFT code and VASP agreed within 0.05 eV on a centre and 1 point on a share nine times in ten, but another choice of orbitals often changes a share by 10 to 60% of itself, and typically moves a centre by 0.1 eV, or by 0.3 for an early metal's d and 0.7 for a metal's p."}, "notes": ["Our DFT code projects the states on free atoms' orbitals, made orthogonal by Löwdin's method, and our own script averages over energy, so counts and shares are approximate.", "A shell's centre is the mean energy of the middle 80% of its filled states, over all its element's atoms, and its marks are the means around their 10% and 90% points. Its count includes its share of the bonds, so a formally empty shell has one too.", "Energies are from the Fermi level, and states are counted down to −12 eV, or −17 for In 5s and In 5p. A shell may have gaps between its marks, so its centre is a mean and needn't be a level. Weight in a distant band can pull a mark far out, and the centre too.", "Densities of states are of both spins, and are converged to about 5%, except beside narrow peaks and in dips. Those at the Fermi level are averaged over about 0.1 eV, so beside a steep edge they take in its tail.", "The rest of the states lies in shells that aren't named, such as most elements' outer s, or in no orbital, as between the atoms. Most metals' empty p shells aren't projected on, so their neighbours' counts and shares take in part of that weight.", "These states are calculated without spin–orbit coupling, which would split In 5p and Pt 5d."], "values": {"filled_shells": {"Pt 5d": {"electrons_per_atom": 9.3, "centre_eV": -3.39, "lower_mark_eV": -4.9, "upper_mark_eV": -1.8}, "In 5s": {"electrons_per_atom": 1.4, "centre_eV": -6.12, "lower_mark_eV": -8.5, "upper_mark_eV": -1.3}, "In 5p": {"electrons_per_atom": 2.7, "centre_eV": -3.51, "lower_mark_eV": -6.3, "upper_mark_eV": -0.5}}, "states_at_the_fermi_level_per_eV_per_atom": 0.26, "mean_states_per_eV_per_atom_in_ranges_from_the_fermi_level": {"−1.5 to 0 eV": 0.34, "−0.3 to 0 eV": 0.24, "0 to 0.3 eV": 0.32, "0 to 1.5 eV": 0.3}, "shares_at_the_fermi_level_percent": {"In 5p": 40, "Pt 5d": 25, "In 5s": 4, "the rest": 31}, "states_at_the_fermi_level_per_eV_per_atom_of_its_element": {"Pt 5d": 0.16, "In 5s": 0.053, "In 5p": 0.51}}, "structure": {"cell": {"a": 9.983, "b": 5.012, "c": 7.807, "beta": 108.44}, "sites": [["Mg", "8f", 0.1609, 0.1707, 0.1587], ["Pt", "8f", 0.1295, 0.3439, 0.5035], ["In", "4e", 0, 0.7115, 0.25]], "relaxed_in": "r²SCAN", "starting_structure": "a guess, made by putting other elements into a known structure and scaling its cell"}, "ground_state": {"method": "r²SCAN", "program": "our DFT code", "energy_above_hull_meV_per_atom": 86, "magnetic_order": "none"}, "notes_on_the_results": {"notes": ["Within 1.5 eV of the Fermi level the density of states, per eV and atom and averaged over about 0.1 eV, is highest (0.56) at the lower end of that range. Within 1.5 eV of the Fermi level it is lowest (0.23) at −0.10 eV."]}, "run_times": {"this_property": ["Our DFT code, r²SCAN single point with density of states (10 atoms, 320 k-points, 2,025-point k-mesh for the density of states): 73 s on 16 vCPUs (Intel Xeon)."]}}